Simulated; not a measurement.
{"series": "Clusters of 2 atoms on bare CoSi₂(111), ending in a Si–Co–Si trilayer", "what_changes": "the metal", "about": "These values are gathered from the members' own records, and the series may have further members that aren't given here. A pair of members is compared in the methods that have both. The methods disagree on it if two put it in opposite orders, each by more than any stated margin, and it's otherwise too close to tell if one is within that margin. Signs are counted likewise. A percentage is null where the mean size is within the margin. Agreement between methods doesn't show that they're right.", "quantities": [{"quantity": "binding per atom, against lone adatoms, in eV", "methods_and_checks": ["Slab DFT in our DFT code, on the lowest flat and heaped clusters that a search with learned potentials and DFT found. Each semilocal method relaxed those, and any hybrid's or VASP's values are single points. A positive binding is a gain. One that breaks or much stretches a bond of the slab counts as reacted, and is used only where no other was found, or where most clusters react. A cluster is heaped if an atom sits on top of others, or stands over 1.2 Å above one and clearly further from the slab, so an upright one counts. Any other is called flat, and can be tilted, puckered or even three-dimensional. Either may be a saddle. This method missed our own marks against measurements. In r²SCAN+rVV10, dimers' binding on metals had a median error of 47% (0.09 eV; always guessing the measured median gives 34%), too strong in 6 of 14, with the right sign in 10 of 11 changes over 0.1 eV. Lone atoms' binding, nearly all on metals, had a median error of 26% (0.53 eV; always guessing the measured median gives 15%), too strong in 21 of 26, with the right sign in 48 of 62 changes over 0.1 eV. Whether the flat cluster of six is the lower gave the observed wetting in 50 of 59 pairs, and wrongly said 'wets' in 9 and 'does not wet' in 0, while guessing that metals alone are wetted gets 50. No nitride, silica or passivated face was among these. The search can miss a form's lowest cluster, and the slab, its mesh or a sheet's cell can be too small. A search of twice the effort from another seed, on 25 random pairs whose surface mostly stays intact, ended over 0.1 eV lower for 8 of 129 structures and as much higher for 1 (by at most 1.2 eV, or 11% of that one's binding against free atoms). It found 6 forms that the first hadn't, and missed 3. With a denser mesh (and a metal one layer thicker) or a wider sheet, the binding per atom of 12 clusters of four against free atoms moved by at most 0.09 eV (2%). Heaped less flat moved by at most 0.11 eV (10% of its mean size), but for one case whose new search missed the lowest heap, by 2.0 eV."], "members": [{"member": "Ag", "r²SCAN+rVV10": -0.3, "RPBE": -0.25}, {"member": "Al", "r²SCAN+rVV10": -0.76, "RPBE": -0.58}, {"member": "Au", "r²SCAN+rVV10": -0.34, "RPBE": -0.26}, {"member": "Bi", "r²SCAN+rVV10": -0.35, "RPBE": -0.34}, {"member": "Co", "note": "Its flat form's atoms differ in height by 0.9 Å, so that form isn't a level layer.", "r²SCAN+rVV10": -0.82, "RPBE": -0.76}, {"member": "Fe", "r²SCAN+rVV10": -0.87, "RPBE": -0.77}, {"member": "In", "r²SCAN+rVV10": -0.1, "RPBE": -0.05}, {"member": "Ir", "note": "The surface reacts, and a lower structure may well have been missed.", "r²SCAN+rVV10": -0.87, "RPBE": -0.65}, {"member": "Mg", "r²SCAN+rVV10": -0.17, "RPBE": -0.19}, {"member": "Mn", "r²SCAN+rVV10": -0.74, "RPBE": -0.66}, {"member": "Mo", "note": "Its flat form's atoms differ in height by 0.8 Å, so that form isn't a level layer.", "r²SCAN+rVV10": -1.1, "RPBE": -0.86}, {"member": "Nb", "r²SCAN+rVV10": -1.23, "RPBE": -1.04}, {"member": "Ni", "r²SCAN+rVV10": -0.89, "RPBE": -0.75}, {"member": "Re", "note": "A reacted structure lies 3.0 eV lower in r²SCAN+rVV10. Its own record lists doubts.", "r²SCAN+rVV10": -1.9, "RPBE": -1.54}, {"member": "Rh", "note": "The surface reacts, and a lower structure may well have been missed.", "r²SCAN+rVV10": -0.79, "RPBE": -0.56}, {"member": "Ru", "note": "Its flat form's atoms differ in height by 0.9 Å, so that form isn't a level layer. A reacted structure lies 2.4 eV lower in r²SCAN+rVV10. Its own record lists doubts.", "r²SCAN+rVV10": -0.92}, {"member": "Sb", "r²SCAN+rVV10": -0.27, "RPBE": -0.28}, {"member": "Sn", "r²SCAN+rVV10": -0.62, "RPBE": -0.65}, {"member": "Ta", "r²SCAN+rVV10": -1.28, "RPBE": -1.08}, {"member": "Ti", "r²SCAN+rVV10": -1.04, "RPBE": -0.95}, {"member": "W", "note": "Its flat form's atoms differ in height by 0.8 Å, so that form isn't a level layer. A reacted structure lies 1.5 eV lower in r²SCAN+rVV10. Its own record lists doubts.", "r²SCAN+rVV10": -1.18}], "agreement": {"margin": 0.04, "RPBE against r²SCAN+rVV10": {"on_each_member's_sign": {"agree": 19, "disagree": 0}, "on_each_pair's_order": {"agree": 150, "disagree": 5, "too_close_to_tell": 16}, "mean_difference": 0.117, "mean_absolute_difference_as_percent_of_the_mean_size": 16.2, "mean_absolute_difference_in_changes_between_members_as_percent_of_their_mean_size": 23.9}}}, {"quantity": "energy per atom over the bulk metal, in eV", "methods_and_checks": ["Slab DFT in our DFT code, on the lowest flat and heaped clusters that a search with learned potentials and DFT found. Each semilocal method relaxed those, and any hybrid's or VASP's values are single points. A positive binding is a gain. One that breaks or much stretches a bond of the slab counts as reacted, and is used only where no other was found, or where most clusters react. A cluster is heaped if an atom sits on top of others, or stands over 1.2 Å above one and clearly further from the slab, so an upright one counts. Any other is called flat, and can be tilted, puckered or even three-dimensional. Either may be a saddle. This method missed our own marks against measurements. In r²SCAN+rVV10, dimers' binding on metals had a median error of 47% (0.09 eV; always guessing the measured median gives 34%), too strong in 6 of 14, with the right sign in 10 of 11 changes over 0.1 eV. Lone atoms' binding, nearly all on metals, had a median error of 26% (0.53 eV; always guessing the measured median gives 15%), too strong in 21 of 26, with the right sign in 48 of 62 changes over 0.1 eV. Whether the flat cluster of six is the lower gave the observed wetting in 50 of 59 pairs, and wrongly said 'wets' in 9 and 'does not wet' in 0, while guessing that metals alone are wetted gets 50. No nitride, silica or passivated face was among these. The search can miss a form's lowest cluster, and the slab, its mesh or a sheet's cell can be too small. A search of twice the effort from another seed, on 25 random pairs whose surface mostly stays intact, ended over 0.1 eV lower for 8 of 129 structures and as much higher for 1 (by at most 1.2 eV, or 11% of that one's binding against free atoms). It found 6 forms that the first hadn't, and missed 3. With a denser mesh (and a metal one layer thicker) or a wider sheet, the binding per atom of 12 clusters of four against free atoms moved by at most 0.09 eV (2%). Heaped less flat moved by at most 0.11 eV (10% of its mean size), but for one case whose new search missed the lowest heap, by 2.0 eV."], "members": [{"member": "Ag", "r²SCAN+rVV10": 0.03, "RPBE": -0.11}, {"member": "Al", "r²SCAN+rVV10": -0.27, "RPBE": -0.07}, {"member": "Au", "r²SCAN+rVV10": 0.0, "RPBE": -0.2}, {"member": "Co", "note": "Its flat form's atoms differ in height by 0.9 Å, so that form isn't a level layer.", "r²SCAN+rVV10": 0.19, "RPBE": 0.24}, {"member": "Fe", "r²SCAN+rVV10": 0.2, "RPBE": 0.21}, {"member": "Ir", "note": "The surface reacts, and a lower structure may well have been missed.", "r²SCAN+rVV10": 0.48, "RPBE": 0.24}, {"member": "Mg", "r²SCAN+rVV10": -1.22, "RPBE": -0.8}, {"member": "Mo", "note": "Its flat form's atoms differ in height by 0.8 Å, so that form isn't a level layer.", "r²SCAN+rVV10": 1.08, "RPBE": 1.03}, {"member": "Nb", "r²SCAN+rVV10": 0.45, "RPBE": 0.59}, {"member": "Ni", "r²SCAN+rVV10": 0.0, "RPBE": -0.13}, {"member": "Re", "note": "A reacted structure lies 3.0 eV lower in r²SCAN+rVV10. Its own record lists doubts.", "r²SCAN+rVV10": 2.38, "RPBE": 2.19}, {"member": "Rh", "note": "The surface reacts, and a lower structure may well have been missed.", "r²SCAN+rVV10": -0.09, "RPBE": -0.3}, {"member": "Ru", "note": "Its flat form's atoms differ in height by 0.9 Å, so that form isn't a level layer. A reacted structure lies 2.4 eV lower in r²SCAN+rVV10. Its own record lists doubts.", "r²SCAN+rVV10": 0.65}, {"member": "Ta", "r²SCAN+rVV10": 0.93, "RPBE": 1.05}, {"member": "Ti", "r²SCAN+rVV10": -0.56, "RPBE": -0.24}, {"member": "W", "note": "Its flat form's atoms differ in height by 0.8 Å, so that form isn't a level layer. A reacted structure lies 1.5 eV lower in r²SCAN+rVV10. Its own record lists doubts.", "r²SCAN+rVV10": 1.79}], "agreement": {"margin": 0.04, "RPBE against r²SCAN+rVV10": {"on_each_member's_sign": {"agree": 11, "disagree": 0, "too_close_to_tell": 3}, "on_each_pair's_order": {"agree": 77, "disagree": 4, "too_close_to_tell": 10}, "mean_difference": 0.00714, "mean_absolute_difference_as_percent_of_the_mean_size": 30.7, "mean_absolute_difference_in_changes_between_members_as_percent_of_their_mean_size": 26.9}}}, {"quantity": "heaped less flat, for the whole cluster (positive if flat is lower), in eV", "methods_and_checks": ["Slab DFT in our DFT code, on the lowest flat and heaped clusters that a search with learned potentials and DFT found. Each semilocal method relaxed those, and any hybrid's or VASP's values are single points. A positive binding is a gain. One that breaks or much stretches a bond of the slab counts as reacted, and is used only where no other was found, or where most clusters react. A cluster is heaped if an atom sits on top of others, or stands over 1.2 Å above one and clearly further from the slab, so an upright one counts. Any other is called flat, and can be tilted, puckered or even three-dimensional. Either may be a saddle. This method missed our own marks against measurements. In r²SCAN+rVV10, dimers' binding on metals had a median error of 47% (0.09 eV; always guessing the measured median gives 34%), too strong in 6 of 14, with the right sign in 10 of 11 changes over 0.1 eV. Lone atoms' binding, nearly all on metals, had a median error of 26% (0.53 eV; always guessing the measured median gives 15%), too strong in 21 of 26, with the right sign in 48 of 62 changes over 0.1 eV. Whether the flat cluster of six is the lower gave the observed wetting in 50 of 59 pairs, and wrongly said 'wets' in 9 and 'does not wet' in 0, while guessing that metals alone are wetted gets 50. No nitride, silica or passivated face was among these. The search can miss a form's lowest cluster, and the slab, its mesh or a sheet's cell can be too small. A search of twice the effort from another seed, on 25 random pairs whose surface mostly stays intact, ended over 0.1 eV lower for 8 of 129 structures and as much higher for 1 (by at most 1.2 eV, or 11% of that one's binding against free atoms). It found 6 forms that the first hadn't, and missed 3. With a denser mesh (and a metal one layer thicker) or a wider sheet, the binding per atom of 12 clusters of four against free atoms moved by at most 0.09 eV (2%). Heaped less flat moved by at most 0.11 eV (10% of its mean size), but for one case whose new search missed the lowest heap, by 2.0 eV."], "members": [{"member": "Au", "r²SCAN+rVV10": 1.98, "RPBE": 1.1}, {"member": "Bi", "r²SCAN+rVV10": 3.16, "RPBE": 2.5}, {"member": "Re", "note": "A reacted structure lies 3.0 eV lower in r²SCAN+rVV10. Its own record lists doubts.", "r²SCAN+rVV10": -0.08, "RPBE": -0.17}, {"member": "Sb", "r²SCAN+rVV10": 2.91, "RPBE": 2.33}], "agreement": {"margin": 0.05, "RPBE against r²SCAN+rVV10": {"on_each_member's_sign": {"agree": 4, "disagree": 0}, "on_each_pair's_order": {"agree": 6, "disagree": 0}, "mean_difference": -0.552, "mean_absolute_difference_as_percent_of_the_mean_size": 27.2, "mean_absolute_difference_in_changes_between_members_as_percent_of_their_mean_size": 23.0}}}]}